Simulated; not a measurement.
{"property": "nucleation of a metal on a surface: a small cluster, flat against heaped", "metal": "Ru", "atoms": 2, "substrate": "TiN(111), with a full layer of NH in the places of the next N", "series": ["Ru clusters on TiN(111), with a full layer of NH in the places of the next N, by the number of atoms", "Clusters of 2 atoms on TiN(111), with a full layer of NH in the places of the next N, by the metal", "Clusters of 2 Ru atoms, by the substrate"], "slab": "The slab was cut from the bulk crystal, with 7 atomic layers, of which 4 are Ti. The lowest 3 are held at the bulk's places. A held layer of O covers its back. Its cell has 120 atoms. The full, ordered layer is an idealised ending.", "method": "Plane-wave PAW DFT, with a dipole correction, a 3×3 k-mesh and 0.15 eV of Gaussian smearing, from which the energies are extrapolated to none. r²SCAN+rVV10 (cutoff 570 eV) chose the structures. RPBE (510 eV) and PBEsol (510 eV) relaxed those again wherever they give a value, with no wider search. All are on r²SCAN+rVV10's lattice. In the DFT code each final energy had a search for lower electronic states with collinear spins, which doesn't try every magnetic order. There is no spin–orbit, zero-point or thermal term, and no vibrations were calculated. The free atom is in each method's lowest state, which needn't be the real atom's.", "search": "The learned potentials PET-MAD-S v1.6.0 and PET-OMat-S v1.0.0 (with D3) and a third one relaxed 406 random, grown and altered starts, some of them as deep as the lone adatom, and any that split or came within 4.3 Å of its periodic image was dropped. r²SCAN+rVV10 at 450 eV on a 2×2 k-mesh shifted off Γ began to relax 21 of their low structures, and went on with 10, of which 4 had the full settings. A potential also chose some of the relaxations' steps, but every structure here ends on DFT's own forces (at most 0.06 eV/Å, or 0.08 in the other relaxed methods).", "definitions": "A cluster is heaped if an atom sits on top of others, or stands over 1.2 Å above one and clearly further from the slab, so an upright one counts. Any other is called flat, and can be tilted, puckered or even three-dimensional. Either may be a saddle. One under which a bond of the slab has parted counts apart, as reacted. Reactions, alloying and defects weren't searched for. But for their difference, the energies are of the lower of flat and heaped, and a positive binding is a gain.", "known_errors": "This method missed our own marks against measurements. In r²SCAN+rVV10, dimers' binding on metals had a median error of 47% (0.09 eV; always guessing the measured median gives 34%), too strong in 6 of 14, with the right sign in 10 of 11 changes over 0.1 eV. Lone atoms' binding, nearly all on metals, had a median error of 26% (0.53 eV; always guessing the measured median gives 15%), too strong in 21 of 26, with the right sign in 48 of 62 changes over 0.1 eV. Whether the flat cluster of six is the lower gave the observed wetting in 50 of 59 pairs, and wrongly said 'wets' in 9 and 'does not wet' in 0, while guessing that metals alone are wetted gets 50. No nitride, silica or passivated face was among these. A search of twice the effort from another seed, on 25 random pairs of this sort, ended over 0.1 eV lower for 8 of 129 structures and as much higher for 1 (by at most 1.2 eV, or 11% of that one's binding against free atoms). It found 6 forms that the first hadn't, and missed 3. With a denser mesh (and a metal one layer thicker) or a wider sheet, the binding per atom of 12 clusters of four against free atoms moved by at most 0.09 eV (2%). Heaped less flat moved by at most 0.11 eV (10% of its mean size), but for one case whose new search missed the lowest heap, by 2.0 eV.", "doubts": ["Some of these results are doubtful; see the notes after them."], "energies_eV": {"heaped less flat, for the whole cluster (positive if flat is lower)": {"r²SCAN+rVV10": -0.49, "RPBE": -0.75, "PBEsol": -0.19}, "binding per atom, against lone adatoms": {"r²SCAN+rVV10": -0.13, "RPBE": -0.03, "PBEsol": -0.56}, "binding of the last atom, against a lone adatom": {"r²SCAN+rVV10": -0.25, "RPBE": -0.06, "PBEsol": -1.11}, "energy per atom over the bulk metal": {"r²SCAN+rVV10": 3.87, "RPBE": 3.53, "PBEsol": 3.87}, "binding per atom, against free atoms": {"r²SCAN+rVV10": 2.8, "RPBE": 2.44, "PBEsol": 3.89}}, "agreement_on_the_sign": {"heaped less flat, for the whole cluster (positive if flat is lower)": "all 3 methods agree", "binding per atom, against lone adatoms": "too close to tell, as a value is within 0.04 eV of zero"}, "reacted_over_the_lowest_intact_in_r²SCAN+rVV10_eV": -2.8, "structures_in_r²SCAN+rVV10": {"surface_cell_ang": [[10.35, 0.0], [-5.17, 8.96]], "flat": {"shape": "a line", "raised_atoms": 0, "distances_between_neighbours_ang": [2.3], "each_atom's_nearest_in_the_slab_ang": ["N 2.02, N 2.06", "N 2.02, N 2.06"], "heights_over_the_clean_slab's_highest_atom_but_H_ang": [1.34, 1.34], "largest_move_of_a_slab_atom_but_H_ang": 0.32, "bader_charge_e": 0.78, "atoms'_Hirshfeld_moments_muB": [1.2, 1.2], "moment_of_the_cell_muB": 2.8, "work_function_eV": 3.09, "binding_within_the_cluster_lifted_off_and_frozen_eV": 2.78, "binding_of_that_frozen_cluster_to_the_slab_eV": 2.33, "distance_to_its_periodic_image_ang": 8.4, "atoms_from_its_middle_ang": ["Ru -1.00 -0.58 0.00", "Ru 1.00 0.58 0.00"], "nearest_slab_atoms_ang": ["N -2.12 0.61 -1.19", "N 0.53 2.14 -1.19", "N 0.66 -1.14 -1.09", "H 0.26 2.82 -0.48", "H -2.58 1.19 -0.48", "H 3.41 0.50 -0.27", "H -2.14 -2.70 -0.28", "Ti -1.19 -1.02 -2.42", "Ti 1.48 0.52 -2.42", "H 1.09 -1.88 -0.50", "N -2.05 -2.48 -1.27", "N 3.17 0.53 -1.27"]}, "heaped": {"shape": "a line", "raised_atoms": 1, "distances_between_neighbours_ang": [2.17], "each_atom's_nearest_in_the_slab_ang": ["H 3.33", "N 2.04, N 2.04, N 2.04"], "heights_over_the_clean_slab's_highest_atom_but_H_ang": [3.24, 1.07], "largest_move_of_a_slab_atom_but_H_ang": 0.12, "bader_charge_e": 0.2, "atoms'_Hirshfeld_moments_muB": [1.9, -0.3], "moment_of_the_cell_muB": 1.3, "work_function_eV": 3.71, "binding_within_the_cluster_lifted_off_and_frozen_eV": 2.81, "binding_of_that_frozen_cluster_to_the_slab_eV": 2.79, "distance_to_its_periodic_image_ang": 10.3, "atoms_from_its_middle_ang": ["Ru 0.03 0.00 1.08", "Ru -0.03 0.00 -1.08"], "nearest_slab_atoms_ang": ["N 0.85 1.56 -2.06", "N 0.85 -1.55 -2.06", "N -1.83 0.00 -2.06", "H 1.17 -2.09 -1.25", "H 1.17 2.10 -1.25", "H -2.46 0.00 -1.25", "Ti 1.69 0.00 -3.16", "Ti -0.91 1.51 -3.16", "Ti -0.91 -1.50 -3.16", "N -0.04 0.00 -4.43"]}, "reacted": {"shape": "a line", "distances_between_neighbours_ang": [2.61], "each_atom's_nearest_in_the_slab_ang": ["H 1.79, N 2.02, N 2.04, N 2.06", "H 1.76, N 1.97, N 2.06, N 2.08"], "heights_over_the_clean_slab's_highest_atom_but_H_ang": [0.78, 0.82], "slab_bonds_parted": {"H–N": 1, "N–Ti": 1}, "largest_move_of_a_slab_atom_but_H_ang": 1.02, "bader_charge_e": 0.83, "atoms'_Hirshfeld_moments_muB": [0.0, 0.0], "moment_of_the_cell_muB": 0.0, "work_function_eV": 3.01, "distance_to_its_periodic_image_ang": 8.2, "atoms_from_its_middle_ang": ["Ru 1.12 -0.68 -0.02", "Ru -1.12 0.68 0.02"], "nearest_slab_atoms_ang": ["H 0.36 0.60 0.97", "N -0.41 2.36 -0.72", "N 2.31 0.81 -0.66", "N -0.80 -1.37 -0.06", "N 2.18 -2.31 -0.68", "N -3.05 0.72 -0.67", "Ti 0.47 0.78 -1.89", "Ti 0.35 -2.30 -1.71", "Ti -2.13 -0.86 -1.69", "H 2.53 -2.77 0.16", "H -3.64 0.77 0.16", "H 2.60 1.38 0.14", "Ti -2.11 2.22 -1.77", "Ti 3.02 -0.75 -1.78", "H -1.18 -2.04 0.61", "N 1.31 -0.75 -3.10", "N -1.28 0.74 -3.10"]}}, "lone_adatom": {"binding_against_the_free_atom_eV": {"r²SCAN+rVV10": 2.93, "RPBE": 2.47, "PBEsol": 4.45}, "in_r²SCAN+rVV10": {"each_atom's_nearest_in_the_slab_ang": ["N 2.00, N 2.00, N 2.00"], "heights_over_the_clean_slab's_highest_atom_but_H_ang": [0.86], "largest_move_of_a_slab_atom_but_H_ang": 0.21, "bader_charge_e": 0.42, "atoms'_Hirshfeld_moments_muB": [1.3], "moment_of_the_cell_muB": 1.8, "work_function_eV": 2.59}}, "free_atom's_unpaired_electrons": {"r²SCAN+rVV10": 4.0, "RPBE": 4.0, "PBEsol": 4.0}, "bulk_metal_cohesive_energy_eV": {"r²SCAN+rVV10": 6.67, "RPBE": 5.98, "PBEsol": 7.77}, "clean_slab_in_r²SCAN+rVV10": {"work_function_eV": 2.51}, "notes_on_the_results": {"doubts": ["The lone adatom is only metastable. A separate search found one that stretches or opens a bond of the surface, and is more strongly bound by 1.49 eV in r²SCAN+rVV10 (34% of its binding) and 0.59 eV in RPBE (19% of its binding).", "With 2 Ru a reacted structure lies lower in r²SCAN+rVV10, so the intact ones that the energies use are only metastable."]}, "run_times": ["relaxations with a learned potential, and not DFT, 6 runs (121 to 122 atoms): 1 to 16 s each on one shared H100.", "search for a cluster's structures on the learned potential PET-MAD-S v1.6.0, 2 runs (121 to 122 atoms): 578 to 972 s each on 8 vCPUs (AMD EPYC).", "search for a cluster's structures on the learned potential PET-OMat-S v1.0.0, 2 runs (121 to 122 atoms): 315 to 668 s each on 8 vCPUs (AMD EPYC).", "r²SCAN+rVV10 points of a first look at a cluster, in the DFT code, 6 runs (121 to 122 atoms): 132 to 283 s each on 16 vCPUs (AMD EPYC).", "r²SCAN+rVV10 points of a first look at a cluster (first steps chosen on PET-MAD-S v1.6.0, corrected to them), in the DFT code, 9 runs (121 to 122 atoms): 136 to 611 s each on 16 vCPUs (AMD EPYC, Intel Xeon).", "r²SCAN+rVV10 points of a first look at a cluster (first steps chosen on PET-OMat-S v1.0.0, corrected to them), in the DFT code, 7 runs (121 to 122 atoms): 145 to 628 s each on 16 vCPUs (AMD EPYC, Intel Xeon).", "r²SCAN+rVV10 points that relax a cluster (first steps chosen on PET-MAD-S v1.6.0, corrected to them), in the DFT code, 3 runs (122 atoms): 261 to 2,531 s each on 16 vCPUs (AMD EPYC, Intel Xeon).", "r²SCAN+rVV10 points that relax a cluster (first steps chosen on PET-OMat-S v1.0.0, corrected to them), in the DFT code, 2 runs (122 atoms): 258 to 1,039 s each on 16 vCPUs (Intel Xeon).", "r²SCAN+rVV10 points that relax a cluster, with the search for lower states (first steps chosen on PET-OMat-S v1.0.0, corrected to them), in the DFT code, 3 runs (121 to 122 atoms): 335 to 1,662 s each on 32 vCPUs (AMD EPYC, Intel Xeon).", "r²SCAN+rVV10 points that relax a cluster, with the search for lower states (first steps chosen on PET-MAD-S v1.6.0, corrected to them), in the DFT code, 2 runs (121 to 122 atoms): 540 to 713 s each on 32 vCPUs (AMD EPYC).", "search for a cluster's structures at the lone adatom's depth, on the learned potential PET-MAD-S v1.6.0, 3 runs (122 atoms): 68 to 92 s each on 16 vCPUs (Intel Xeon).", "search for a cluster's structures at the lone adatom's depth, on the learned potential PET-OMat-S v1.0.0, 3 runs (122 atoms): 70 to 129 s each on 16 vCPUs (AMD EPYC, Intel Xeon).", "r²SCAN+rVV10 points of a first look at a cluster (first steps chosen on PET-MAD-S v1.6.0, corrected to them), in the DFT code (122 atoms): 29 s on one H100.", "r²SCAN+rVV10 points of a first look at a cluster (first steps chosen on PET-OMat-S v1.0.0, corrected to them), in the DFT code, 3 runs (122 atoms): 22 to 34 s each on one H100.", "r²SCAN+rVV10 points that relax a cluster (first steps chosen on PET-MAD-S v1.6.0, corrected to them), in the DFT code (122 atoms): 38 s on one H100.", "r²SCAN+rVV10 points that relax a cluster (first steps chosen on PET-OMat-S v1.0.0, corrected to them), in the DFT code, 2 runs (122 atoms): 38 to 69 s each on one H100.", "r²SCAN+rVV10 points that relax a cluster, with the search for lower states (first steps chosen on PET-MAD-S v1.6.0, corrected to them), in the DFT code (122 atoms): 67 s on one H100.", "RPBE points that relax a cluster, with the search for lower states (first steps chosen on PET-OMat-S v1.0.0, corrected to them), in the DFT code, 3 runs (121 to 122 atoms): 280 to 1,039 s each on 32 vCPUs (AMD EPYC, Intel Xeon).", "PBEsol points that relax a cluster, with the search for lower states (first steps chosen on PET-OMat-S v1.0.0, corrected to them), in the DFT code, 3 runs (121 to 122 atoms): 497 to 640 s each on 32 vCPUs (AMD EPYC).", "r²SCAN+rVV10 single points of a cluster lifted off its slab, with the search for lower states, in the DFT code, 2 runs (2 atoms): 122 to 176 s each on 8 vCPUs (AMD EPYC, Intel Xeon).", "r²SCAN+rVV10 relaxation of a clean slab (120 atoms): 692 s on 16 vCPUs (AMD EPYC).", "test of whether clusters break a slab's bonds, on the learned potential PET-MAD-S v1.6.0 (124 atoms): 166 s on 4 vCPUs (Intel Xeon).", "test of whether clusters break a slab's bonds, on the learned potential PET-OMat-S v1.0.0 (124 atoms): 343 s on 4 vCPUs (AMD EPYC).", "drawing of a cluster's random starts, 14 runs (121 to 126 atoms): 2 to 3 s each on 4 vCPUs (AMD EPYC).", "RPBE relaxation of a clean slab, 2 runs (120 atoms): 38 to 334 s each on 16 vCPUs (AMD EPYC).", "PBEsol relaxation of a clean slab, 2 runs (120 atoms): 32 to 488 s each on 16 vCPUs (AMD EPYC).", "r²SCAN+rVV10 single point of a clean slab, with the search for lower states, in the DFT code (120 atoms): 628 s on 16 vCPUs (AMD EPYC).", "r²SCAN+rVV10 states of a free atom in the DFT code (1 atoms): 60 s on 8 vCPUs (AMD EPYC).", "r²SCAN+rVV10 relaxation of a bulk metal in the DFT code (2 atoms): 21 s on 8 vCPUs (AMD EPYC).", "RPBE single point of a clean slab, with the search for lower states, in the DFT code (120 atoms): 284 s on 16 vCPUs (AMD EPYC).", "RPBE states of a free atom in the DFT code (1 atoms): 18 s on 8 vCPUs (AMD EPYC).", "RPBE relaxation of a bulk metal in the DFT code (2 atoms): 10 s on 8 vCPUs (AMD EPYC).", "PBEsol single point of a clean slab, with the search for lower states, in the DFT code (120 atoms): 279 s on 16 vCPUs (AMD EPYC).", "PBEsol states of a free atom in the DFT code (1 atoms): 14 s on 8 vCPUs (AMD EPYC).", "PBEsol relaxation of a bulk metal in the DFT code (2 atoms): 10 s on 8 vCPUs (AMD EPYC)."]}